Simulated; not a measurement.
{"series": "Local modes of C_i–N_i(-1) across hosts", "what_changes": "the host", "about": "These values are gathered from the members' own records, and the series may have further members that aren't given here. A pair of members is compared in the methods that have both. The methods disagree on it if two put it in opposite orders, each by more than any stated margin, and it's otherwise too close to tell if one is within that margin. Signs are counted likewise. A percentage is null where the mean size is within the margin. Agreement between methods doesn't show that they're right.", "quantities": [{"quantity": "the harmonic wavenumber of the highest local vibrational mode of the defect's light atoms and their neighbours, in cm⁻¹", "methods_and_checks": ["Plane-wave PAW DFT in VASP, by finite displacements, in cells of 64 to 224 sites. Each method relaxes the defect itself, on one fixed lattice. A mode counts as local only outside the host's phonon bands, so a defect with none may still vibrate faster than one whose mode lies in a gap between them. Another method's value is for the mode that is highest in r²SCAN, though it may not be that method's own highest. It's r²SCAN's value times their ratio, which may be from a smaller cell or fewer k-points. A small v is a vacancy. For modes of heavier atoms, r²SCAN passed a check against 45 measured lines in semiconductors, with none in an oxide. It found no mode for one. Its harmonic values of the rest were 2.0% off on average and 9% at worst, and its changes between defects in one host were 8% off, with the right sign in 269 of the 270 that were over 3%. HSE06 was about 2% off, and PBEsol and RPBE 3 to 4% too low."], "members": [{"member": "4H-SiC", "note": "In r²SCAN it lies 38% above the host's phonon bands. The light atom with the largest share is N (47%), which is nearest to C at 1.45 Å and Si at 1.65 Å.", "r²SCAN": 1316.0, "HSE06": 1334.0, "PBEsol": 1298.0, "RPBE": 1293.0}, {"member": "silicon", "note": "In r²SCAN it lies 123% above the host's phonon bands. The light atom with the largest share is C (78%), which is nearest to Si at 1.77 Å and Si at 1.78 Å.", "r²SCAN": 1157.0, "HSE06": 1169.0, "PBEsol": 1123.0, "RPBE": 1128.0}], "agreement": {"margin": 10.0, "all methods": {"on_each_member's_sign": {"agree": 2, "disagree": 0}, "on_each_pair's_order": {"agree": 1, "disagree": 0}}, "HSE06 against r²SCAN": {"on_each_member's_sign": {"agree": 2, "disagree": 0}, "on_each_pair's_order": {"agree": 1, "disagree": 0}, "mean_difference": 15.0, "mean_absolute_difference_as_percent_of_the_mean_size": 1.2, "mean_absolute_difference_in_changes_between_members_as_percent_of_their_mean_size": 3.8}, "PBEsol against r²SCAN": {"on_each_member's_sign": {"agree": 2, "disagree": 0}, "on_each_pair's_order": {"agree": 1, "disagree": 0}, "mean_difference": -26.0, "mean_absolute_difference_as_percent_of_the_mean_size": 2.1, "mean_absolute_difference_in_changes_between_members_as_percent_of_their_mean_size": 10.1}, "RPBE against r²SCAN": {"on_each_member's_sign": {"agree": 2, "disagree": 0}, "on_each_pair's_order": {"agree": 1, "disagree": 0}, "mean_difference": -26.0, "mean_absolute_difference_as_percent_of_the_mean_size": 2.1, "mean_absolute_difference_in_changes_between_members_as_percent_of_their_mean_size": 3.8}}}]}